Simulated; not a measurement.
{"formula": "YSi4B18C", "space_group": "C2/m", "property": "effective masses", "method": {"name": "r²SCAN without spin–orbit coupling or phonons, as the bare bands' conductivity masses, averaged over each edge's carriers at 300 K", "program": "The DFT code and BoltzTraP2 26.3.1", "known_error": "In our tests against HSE06 with spin–orbit coupling, r²SCAN's mean masses were 8% off for the electrons of 12 semiconductors and 13% off for the holes of nine, which were mostly too light."}, "notes": ["A carrier's mass is the harmonic mean over directions.", "The distance to the next band is the least at one k-point, among the states within 0.1 eV of the edge.", "Coordinates of k are in the reciprocal axes of the conventional cell.", "The remaining notes are on the crystal's structure and ground state.", "In an intermetallic compound, boride, carbide or silicide of a transition metal, the gap in r²SCAN can be too wide as well as too narrow."], "structure": {"cell": {"a": 12.274, "b": 10.001, "c": 7.886, "beta": 104.95}, "sites": [["Y", "4e", 0.25, 0.25, 0], ["Si", "4i", 0.0711, 0, 0.9276], ["Si", "4i", 0.2354, 0, 0.1615], ["Si", "8j", 0.0384, 0.193, 0.7551], ["B", "4i", 0.3763, 0, 0.0631], ["B", "4i", 0.4877, 0, 0.7697], ["B", "8j", 0.0342, 0.3564, 0.9127], ["B", "8j", 0.1091, 0.4105, 0.1274], ["B", "8j", 0.1185, 0.2044, 0.3947], ["B", "8j", 0.1423, 0.3704, 0.4879], ["B", "8j", 0.1577, 0.219, 0.6248], ["B", "8j", 0.1965, 0.3239, 0.3024], ["B", "8j", 0.2125, 0.0851, 0.5222], ["B", "8j", 0.2386, 0.1537, 0.3271], ["C", "4i", 0.4482, 0, 0.551]], "relaxed_in": "r²SCAN", "starting_structure": "a guess, made by putting other elements into another crystal's structure, and relaxing or resizing it with learned potentials"}, "values": {"electron_mass_mₑ": 0.59, "electron_masses_by_direction_mₑ": {"at 13° from the normal to the ab plane": 0.48, "along b": 0.51, "at 13° from a": 0.95}, "electron_density_of_states_mass_mₑ": 0.83, "effective_density_of_conduction_states_at_300_K_per_cm3": 1.9e+19, "conduction_bottom_at": "Γ", "distance_to_the_next_conduction_band_eV": 0.0, "hole_mass_mₑ": 0.9, "hole_masses_by_direction_mₑ": {"along [101]": 0.62, "along b": 1.0, "at 23° from c": 1.3}, "hole_density_of_states_mass_mₑ": 3.1, "effective_density_of_valence_states_at_300_K_per_cm3": 1.4e+20, "valence_top_at": "near k = (0.52, 0.02, −0.21)", "distance_to_the_next_valence_band_eV": 0.0}, "ground_state": {"method": "r²SCAN", "program": "dft", "energy_above_hull_meV_per_atom": 2, "magnetic_order": "none"}, "run_times": {"this_property": ["r²SCAN single point with band energies, 7 runs (48 atoms, 24 k-points): from 8 s (bands at 1 k-point) to 53 s (bands at 320 k-points) on 16 vCPUs (AMD EPYC), summing to 3.5 min.", "BoltzTraP2, band interpolation and Boltzmann transport (48 atoms, 8 bands, 791 irreducible k-points): 25 s on 4 vCPUs (AMD EPYC).", "Together these used 58 vCPU-minutes."]}}